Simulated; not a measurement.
{"property": "migration barrier, by several methods", "host": "Sc2O3", "host_structure": "bixbyite", "defect": "vacancy of O", "charge": 2, "unpaired_electrons": 0, "definition": "One hop of an atom of O into the fully charged vacancy, over the second shortest distance between two sites of that element (in r²SCAN's perfect crystal, 2.74 Å), counted from the lower of its two ends. It had one elastic band, and no other path or form was sought, so it needn't be the barrier to long-range diffusion. That charge needn't be the stable one.", "in_every_method": "The structures are r²SCAN's, in fixed supercells on the host's r²SCAN lattice, and the other methods' values are at those. A method shares the doubts of those that it builds on. There is no zero-point, thermal or spin–orbit term, and the two functionals have no added dispersion term. The supercells have no spin polarisation. A charged cell has a uniform background, and no correction, which would nearly cancel in a barrier.", "check_against_measurements": "The measured barriers were in cubic halides, LiH, MgO and SrTiO₃, and all but one were under 1 eV, so they say little of other oxides, nitrides or higher charges, whose errors may be several times as large.", "methods": [{"method": "r²SCAN", "program": "dft", "how": "Plane-wave PAW DFT at 520 eV, in 320 sites. The structures were relaxed with Γ alone, and the value is from single points with one mean-value k-point.", "known_error": "It missed 18 measured barriers of vacancies in simple salts and oxides by 0.10 eV on average (at worst 0.34 too low).", "barrier_eV": 1.18, "energies_of_the_band's_images_as_relaxed_eV": [0.0, 0.35, 0.86, 1.18, 0.87, 0.28, 0.0]}, {"method": "HSE06", "program": "dft", "how": "r²SCAN's value, plus the change from r²SCAN to HSE06 in self-consistent single points, in 80 sites at 520 eV with 2×2×2 k-points.", "known_error": "It missed 18 measured barriers of vacancies in simple salts and oxides by 0.12 eV on average (at worst 0.38 too low).", "barrier_eV": 1.16}, {"method": "RPA+ on r²SCAN's orbitals", "program": "dft", "how": "r²SCAN's value, plus the change from r²SCAN to exact exchange with random-phase correlation and a local short-range correction, evaluated once on r²SCAN's orbitals. That is for the whole cell of 80 sites at 500 eV, without the cores' correlation, at the one k-point (½, ½, 0).", "known_error": "It missed 18 measured barriers of vacancies in simple salts and oxides by 0.09 eV on average (at worst 0.33 too low). Another k-point moved its change by up to 0.24 eV in a test with a small gap, and by 0.03 or less in four others.", "barrier_eV": 1.29, "each_run_with_its_scf": ["16.2 minutes on 32 vCPUs, with 20 GiB", "16.7 minutes on 32 vCPUs, with 20 GiB"]}, {"method": "RPA+ on HSE06's orbitals", "program": "dft", "how": "HSE06's value, plus the change from HSE06 to exact exchange with random-phase correlation and a local short-range correction, evaluated once on HSE06's orbitals. That is for the whole cell of 80 sites at 500 eV, without the cores' correlation, at the one k-point (½, ½, 0).", "known_error": "It missed 18 measured barriers of vacancies in simple salts and oxides by 0.09 eV on average (at worst 0.34 too low). Other k-points moved its change by up to 0.05 eV in five hops in Si and Ge.", "barrier_eV": 1.3, "each_run_with_its_scf": ["17.9 minutes on 32 vCPUs, with 22 GiB", "20.9 minutes on 32 vCPUs, with 22 GiB"]}, {"method": "CCSD(T) embedded in RPA+", "program": "dft", "how": "The value in RPA+ on HSE06's orbitals, plus the change when coupled cluster with singles, doubles and perturbative triples replaces it for 56 electrons on and around 3 O and 4 Sc, in the same cell and at the same k-point. It keeps about 8 to 11 virtual natural orbitals for each occupied one, with an MP2 correction for more. The rest of the crystal stays in RPA+.", "known_error": "It missed 18 measured barriers of vacancies in simple salts and oxides by 0.09 eV on average (at worst 0.34 too low). A larger region or more virtual orbitals moved it by up to 0.03 eV in five simple closed-shell hops.", "barrier_eV": 1.31, "each_run_with_its_scf_and_rpa": ["42.1 minutes on 32 vCPUs, with 31 GiB", "40.9 minutes on 32 vCPUs, with 30 GiB"]}], "warnings_in_those_runs": {"correlation_precision": "With these settings, the correlated method runs partly below double precision."}, "structures": {"about": "r²SCAN's places in the smaller cell, in Å, of the atoms near the change, at the minimum and then at the saddle, where like atoms are paired by nearness. A star marks CCSD(T)'s region.", "unit_cell_ang": [[-4.918, 4.918, 4.918], [4.918, -4.918, 4.918], [4.918, 4.918, -4.918]], "supercell_ang": [[0.0, 9.835, 0.0], [9.835, 0.0, 0.0], [0.0, 0.0, -9.835]], "atoms": ["O* 0.00 0.00 0.00 → 0.29 -1.26 0.36", "Sc* -1.36 -1.03 1.24 → -1.36 -1.14 1.32", "Sc* 1.40 -1.07 -1.14 → 1.48 -1.22 -1.16", "Sc* 1.31 0.88 1.49 → 1.37 0.81 1.56", "Sc* -1.50 1.26 -0.98 → -1.64 1.35 -1.07", "O* -0.10 -0.25 2.68 → -0.13 -0.18 2.70", "O* 2.70 -0.26 0.27 → 2.75 -0.20 0.27", "O -2.73 0.14 0.42 → -2.59 0.17 0.40", "O -0.06 -2.17 -2.16 → -0.04 -2.18 -2.27", "O -2.16 -2.54 0.04 → -2.30 -2.59 0.04", "O 0.03 2.30 -1.87 → 0.02 2.21 -1.79", "Sc -0.91 -3.73 -1.10 → -0.90 -3.64 -1.06", "O 2.14 -2.48 2.43 → 2.20 -2.48 2.50", "O -2.20 -0.26 -2.25 → -2.20 -0.25 -2.26", "Sc 1.41 -4.16 1.61 → 1.39 -4.08 1.59"]}, "run_times": ["r²SCAN relaxation of the crystal, in the DFT code (40 atoms): 24 s on 16 vCPUs (AMD EPYC).", "r²SCAN relaxation, in the DFT code, 4 runs (79 to 319 atoms): 16 to 81 s each on 16 vCPUs (AMD EPYC).", "r²SCAN elastic band, in the DFT code, 2 runs (79 to 319 atoms): 36 to 205 s each on 32 vCPUs (AMD EPYC).", "r²SCAN single point, in the DFT code, 4 runs (79 to 319 atoms): 19 to 124 s each on 16 vCPUs (AMD EPYC).", "HSE06 single point, in the DFT code, 2 runs (79 atoms): 92 to 96 s each on 16 vCPUs (AMD EPYC).", "RPA+ single point on r²SCAN's orbitals, in the DFT code, 2 runs (79 atoms): 976 to 1,004 s each on 32 vCPUs (AMD EPYC).", "RPA+ single point on HSE06's orbitals, in the DFT code, 2 runs (79 atoms): 1,075 to 1,259 s each on 32 vCPUs (AMD EPYC).", "CCSD(T) within RPA+ single point on HSE06's orbitals, in the DFT code, 2 runs (79 atoms): 2,452 to 2,528 s each on 32 vCPUs (AMD EPYC)."]}